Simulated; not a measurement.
{"material": "P3₁21 Te(10-10) on I4/mmm Ca₄Sb₂O(001)", "family": "junctions of semiconductors and insulators", "design": {"substrate": "Ca4Sb2O", "film": "Te", "fit": 1}, "method": "One abrupt interface between two stoichiometric slabs in vacuum, at 0 K, with the film strained to the substrate. Indices are on the axes of each space group's standard setting. Each crystal was relaxed beforehand in r²SCAN+rVV10 in VASP. The learned potential PET-MAD ranked its faces and endings, and with D3 chose the arrangement, and but for magnetic metals and some other magnets set the film's thinning and inner displacements and each slab's far face, which DFT holds as they are. r²SCAN+rVV10 in our DFT code (PAW, 480 eV, dipole correction) relaxed up to 6 Å on each side of the interface, and the same atoms of each slab alone, for up to three pairs of endings. The values are those of the pair with the highest work of separation less the cost of its two cuts, which is the potential's less what the bare slabs gain in DFT. Band edges are those of the unstrained bulk crystals in HSE06, plus any spin–orbit shift from r²SCAN in VASP, lined up by the atoms' potentials in each slab's middle, and followed to the interface along any field there.", "check_against_measurements": {"summary": "The valence offsets were compared with published measurements on 103 pairs, whatever face was measured, and the conduction offsets on 40, many of them derived from measured gaps. They were 0.91 and 0.93 eV off (root mean square). Half of the valence offsets were within 0.38 eV, but 19 missed by over 1 eV, and the worst by 3.9 eV. Sorted afterwards, those with a face that is said to be made neutral by a partly filled plane, or with a warning of a field, did no better than predicting no change, and those with a gap of over 6 eV were about 1.2 eV off. The work and the dipole are unchecked. About a fifth of the library was added after this comparison: most of its magnets, ordered alloys and semimetals, every crystal of over 24 atoms, and those with Pr, Nd or a noble gas.", "properties": {"valence offset": {"bar": "missed, with a mean error in a change of 0.92 eV, against a bar of 0.35 and 1.76 for predicting no change", "least_change_taken_as_resolved": "0.95 eV"}, "conduction offset": {"bar": "missed, with a mean error in a change of 0.70 eV, against a bar of 0.35 and 1.42 for predicting no change", "least_change_taken_as_resolved": "0.95 eV"}}}, "known_limit": "Our DFT code often warns that a k-mesh, which is shifted off Γ, lacks the crystal's symmetry. For 107 bulk crystals with that warning, the HSE06 gaps were within 0.1 eV of VASP's. Its effect on the slabs is untested.", "warnings": ["Nothing tests how far the two crystals would react in time, or whether this interface could be grown. Other faces, endings or oxygen contents can give very different values."], "caution": "Some of these results are doubtful; see the notes after them.", "substrate": {"formula": "Ca4Sb2O", "space_group": "I4/mmm", "lattice_lengths_A": [4.679, 4.679, 16.253], "face": "(001)", "cells_in_the_ending": 1, "outer_planes_before_relaxing": "Ca, Sb at 0.4 Å, Ca₂O at 2.7 Å", "on_the_relaxed_bare_face": "each element's outermost atom lies at a depth of 0.0 Å for Ca, 0.2 Å for Sb and 2.5 Å for O", "hse06_gap_eV": 1.36, "r2scan_rvv10_gap_without_spin_orbit_coupling_eV": 1.24, "spin_orbit_coupling_included": true, "bare_ionisation_energy_eV": 4.02, "bare_electron_affinity_eV": 2.66}, "film": {"formula": "Te", "space_group": "P3_121", "lattice_lengths_A": [4.467, 4.467, 5.95], "face": "(10-10)", "cells_in_the_ending": 1, "outer_planes_before_relaxing": "Te, Te at 1.0 Å, Te at 2.1 Å", "note": "The lattice lengths are the unstrained crystal's, and the bare levels the strained film's.", "hse06_gap_eV": 0.41, "r2scan_rvv10_gap_without_spin_orbit_coupling_eV": 0.34, "spin_orbit_coupling_included": true, "bare_ionisation_energy_eV": 4.78, "bare_electron_affinity_eV": 4.37}, "fit": "3 cells of Te(10-10) on 4 of Ca₄Sb₂O(001), with [1-210] along [010], in 87.6 Å² and 138 atoms; the film is strained by +4.9% and +4.8% in the plane and −5.3% along its normal", "values": {"valence_offset_eV": 0.05, "conduction_offset_eV": -0.9, "work_of_separation_J_per_m2": 0.6, "shortest_distance_across_A": 2.93, "interface_dipole_eV": 0.81, "alignment": "between types I and II, as the two valence edges are nearly level"}, "standard_errors": {}, "definitions": {"valence_offset_eV": "The film's valence edge less the substrate's.", "conduction_offset_eV": "The film's conduction edge less the substrate's.", "work_of_separation_J_per_m2": "The energy to part the interface into two relaxed slabs, with the film still strained.", "shortest_distance_across_A": "The shortest distance between an atom of the substrate and one of the film.", "interface_dipole_eV": "How far joining raises the film's levels against the substrate's, from where a common vacuum level puts them."}, "search": ["the learned potential PET-MAD, with D3's dispersion, relaxed 32 placings, and has a work of separation of 0.66 J/m² for this one", "Ca₄Sb₂O ends, before relaxing and in one cell of its face, in Ca, Sb at 0.4 Å, Ca₂O at 2.7 Å", "Te ends, before relaxing and in one cell of its face, in Te, Te at 1.0 Å, Te at 2.1 Å", "Te is chiral, and the search may have laid it in either hand"], "other_endings": [], "bonding": "shortest distance across 2.93 Å (Te–Sb, the film's atom first); contacts within 1.17 times their covalent radii and 0.7 Å of both atoms' shortest: Te–Sb 2.3 per nm² at 2.93–3.12 Å, Te–Ca 9.1 per nm² at 3.14–3.65 Å", "structure": {"cell_A": [[4.679, 0.0, 0.0], [0.0, 18.716, 0.0], [0.0, 0.0, 57.6]], "symbols": "Ca Sb Ca Ca O Sb Ca Ca Sb Ca Ca O Sb Ca Ca Sb Ca Ca O Sb Ca Ca Sb Ca Ca O Sb Ca Ca Sb Ca Ca O Sb Ca Ca Sb Ca Ca O Sb Ca Ca Sb Ca Ca O Sb Ca Ca Sb Ca Ca O Sb Ca Ca Sb Ca Ca O Sb Ca Ca Sb Ca Ca O Sb Ca Ca Sb Ca Ca O Sb Ca Ca Sb Ca Ca O Sb Ca Te Te Te Te Te Te Te Te Te Te Te Te Te Te Te Te Te Te Te Te Te Te Te Te Te Te Te Te Te Te Te Te Te Te Te Te Te Te Te Te Te Te Te Te Te Te Te Te Te Te Te Te Te Te", "substrate_atoms": 84, "positions_from_the_learned_potential_A": [[0.0, 18.72, 6.8], [2.34, 2.34, 7.03], [2.34, 4.68, 9.32], [0.0, 2.34, 9.32], [4.68, 4.68, 9.26], [2.34, 2.34, 11.59], [4.68, 4.68, 12.01], [2.34, 2.34, 14.76], [4.68, 4.68, 15.19], [4.68, 2.34, 17.45], [2.34, 4.68, 17.45], [2.34, 2.34, 17.45], [4.68, 4.68, 19.71], [2.34, 2.34, 20.14], [0.0, 0.0, 22.89], [2.34, 2.34, 23.31], [2.31, 18.71, 25.58], [4.67, 2.37, 25.58], [4.65, 18.71, 25.65], [2.31, 2.38, 27.84], [4.63, 4.48, 28.88], [0.0, 4.68, 6.8], [2.34, 7.02, 7.03], [2.34, 9.35, 9.32], [0.0, 7.02, 9.32], [4.68, 9.36, 9.26], [2.34, 7.02, 11.59], [4.68, 9.36, 12.01], [2.34, 7.02, 14.76], [4.68, 9.36, 15.19], [4.68, 7.02, 17.45], [2.34, 9.36, 17.45], [2.34, 7.02, 17.45], [4.68, 9.36, 19.71], [2.34, 7.02, 20.14], [0.0, 4.68, 22.89], [2.34, 7.02, 23.31], [2.34, 4.65, 25.56], [0.02, 6.96, 25.54], [0.0, 4.67, 25.26], [2.39, 7.04, 27.68], [0.06, 9.29, 28.17], [0.0, 9.36, 6.8], [2.34, 11.7, 7.03], [2.34, 14.03, 9.32], [0.0, 11.7, 9.32], [4.68, 14.04, 9.26], [2.34, 11.7, 11.59], [4.68, 14.04, 12.01], [2.34, 11.7, 14.76], [4.68, 14.04, 15.19], [4.68, 11.7, 17.45], [2.34, 14.04, 17.45], [2.34, 11.7, 17.45], [4.68, 14.04, 19.71], [2.34, 11.7, 20.14], [0.0, 9.36, 22.89], [2.34, 11.7, 23.31], [2.36, 9.34, 25.52], [0.03, 11.75, 25.56], [0.03, 9.37, 25.61], [2.42, 11.68, 27.78], [4.52, 14.23, 28.73], [0.0, 14.04, 6.8], [2.34, 16.38, 7.03], [2.34, 18.71, 9.32], [0.0, 16.38, 9.32], [4.68, 18.71, 9.26], [2.34, 16.38, 11.59], [4.68, 18.72, 12.01], [2.34, 16.38, 14.76], [4.68, 18.72, 15.19], [4.68, 16.38, 17.45], [2.34, 18.72, 17.45], [2.34, 16.38, 17.45], [4.68, 18.72, 19.71], [2.34, 16.38, 20.14], [0.0, 14.04, 22.89], [2.34, 16.38, 23.31], [2.33, 14.08, 25.56], [4.66, 16.35, 25.58], [4.68, 14.03, 25.29], [2.28, 16.34, 27.84], [4.58, 18.69, 28.21], [4.27, 16.47, 50.8], [2.63, 14.4, 49.96], [4.36, 12.35, 48.9], [2.02, 16.59, 47.16], [0.27, 14.55, 46.23], [2.0, 12.47, 45.24], [4.34, 16.62, 43.53], [2.61, 14.55, 42.56], [4.34, 12.47, 41.57], [2.0, 16.62, 39.86], [0.27, 14.55, 38.9], [2.0, 12.47, 37.91], [4.34, 16.62, 36.2], [2.61, 14.55, 35.23], [4.35, 12.52, 34.26], [1.89, 16.97, 32.57], [0.07, 15.07, 31.75], [1.98, 12.65, 30.49], [4.27, 10.24, 50.8], [2.63, 8.16, 49.96], [4.36, 6.11, 48.9], [2.02, 10.35, 47.16], [0.27, 8.31, 46.23], [2.0, 6.23, 45.24], [4.34, 10.38, 43.53], [2.61, 8.31, 42.56], [4.34, 6.23, 41.57], [2.0, 10.38, 39.86], [0.27, 8.31, 38.9], [2.0, 6.23, 37.91], [4.34, 10.38, 36.2], [2.61, 8.31, 35.23], [4.37, 6.25, 34.27], [2.14, 10.33, 32.4], [0.31, 8.54, 31.4], [2.19, 6.09, 30.52], [4.27, 4.0, 50.8], [2.63, 1.92, 49.96], [4.36, 18.59, 48.9], [2.02, 4.11, 47.16], [0.27, 2.07, 46.23], [2.0, 18.71, 45.24], [4.34, 4.14, 43.53], [2.61, 2.07, 42.56], [4.34, 18.71, 41.57], [2.0, 4.14, 39.86], [0.27, 2.07, 38.9], [2.0, 18.71, 37.91], [4.34, 4.14, 36.2], [2.61, 2.07, 35.23], [4.41, 0.05, 34.27], [2.08, 4.28, 32.8], [0.22, 2.52, 31.66], [1.94, 0.37, 30.61]], "relaxed_positions_A": [[0.0, 18.72, 6.8], [2.34, 2.34, 7.03], [2.34, 4.68, 9.32], [0.0, 2.34, 9.32], [4.68, 4.68, 9.26], [2.34, 2.34, 11.59], [4.68, 4.68, 12.01], [2.34, 2.34, 14.76], [4.68, 4.68, 15.19], [4.68, 2.34, 17.45], [2.34, 4.68, 17.45], [2.34, 2.34, 17.45], [4.68, 4.68, 19.71], [2.34, 2.34, 20.14], [0.0, 0.0, 22.89], [2.34, 2.34, 23.31], [2.31, 18.71, 25.56], [4.67, 2.37, 25.57], [4.65, 18.72, 25.65], [2.31, 2.38, 27.85], [4.65, 4.4, 28.9], [0.0, 4.68, 6.8], [2.34, 7.02, 7.03], [2.34, 9.35, 9.32], [0.0, 7.02, 9.32], [4.68, 9.36, 9.26], [2.34, 7.02, 11.59], [4.68, 9.36, 12.01], [2.34, 7.02, 14.76], [4.68, 9.36, 15.19], [4.68, 7.02, 17.45], [2.34, 9.36, 17.45], [2.34, 7.02, 17.45], [4.68, 9.36, 19.71], [2.34, 7.02, 20.14], [0.0, 4.68, 22.89], [2.34, 7.02, 23.31], [2.34, 4.64, 25.55], [0.04, 6.95, 25.55], [-0.0, 4.67, 25.27], [2.44, 6.98, 27.76], [0.07, 9.39, 28.19], [0.0, 9.36, 6.8], [2.34, 11.7, 7.03], [2.34, 14.03, 9.32], [0.0, 11.7, 9.32], [4.68, 14.04, 9.26], [2.34, 11.7, 11.59], [4.68, 14.04, 12.01], [2.34, 11.7, 14.76], [4.68, 14.04, 15.19], [4.68, 11.7, 17.45], [2.34, 14.04, 17.45], [2.34, 11.7, 17.45], [4.68, 14.04, 19.71], [2.34, 11.7, 20.14], [0.0, 9.36, 22.89], [2.34, 11.7, 23.31], [2.37, 9.36, 25.53], [0.03, 11.74, 25.55], [0.04, 9.35, 25.63], [2.43, 11.68, 27.79], [4.49, 14.21, 28.63], [0.0, 14.04, 6.8], [2.34, 16.38, 7.03], [2.34, 18.71, 9.32], [0.0, 16.38, 9.32], [4.68, 18.71, 9.26], [2.34, 16.38, 11.59], [4.68, 18.72, 12.01], [2.34, 16.38, 14.76], [4.68, 18.72, 15.19], [4.68, 16.38, 17.45], [2.34, 18.72, 17.45], [2.34, 16.38, 17.45], [4.68, 18.72, 19.71], [2.34, 16.38, 20.14], [0.0, 14.04, 22.89], [2.34, 16.38, 23.31], [2.33, 14.06, 25.55], [4.66, 16.34, 25.55], [4.67, 14.03, 25.33], [2.27, 16.35, 27.84], [4.57, 18.66, 28.16], [4.09, 16.57, 50.86], [2.46, 14.5, 50.02], [4.19, 12.45, 48.96], [1.85, 16.69, 47.21], [0.1, 14.65, 46.28], [1.83, 12.57, 45.29], [4.17, 16.72, 43.59], [2.44, 14.65, 42.62], [4.17, 12.57, 41.63], [1.83, 16.72, 39.92], [0.1, 14.65, 38.96], [1.83, 12.57, 37.97], [4.17, 16.72, 36.26], [2.44, 14.65, 35.29], [4.15, 12.61, 34.31], [1.81, 17.03, 32.62], [0.07, 15.05, 31.76], [1.79, 12.78, 30.63], [4.09, 10.34, 50.86], [2.46, 8.26, 50.02], [4.19, 6.21, 48.96], [1.85, 10.45, 47.21], [0.1, 8.41, 46.28], [1.83, 6.33, 45.29], [4.17, 10.48, 43.59], [2.44, 8.41, 42.62], [4.17, 6.33, 41.63], [1.83, 10.48, 39.92], [0.1, 8.41, 38.96], [1.83, 6.33, 37.97], [4.17, 10.48, 36.26], [2.44, 8.41, 35.29], [4.19, 6.36, 34.33], [1.77, 10.65, 32.57], [-0.1, 8.9, 31.45], [1.69, 6.61, 30.57], [4.09, 4.1, 50.86], [2.46, 2.02, 50.02], [4.19, 18.69, 48.96], [1.85, 4.21, 47.21], [0.1, 2.17, 46.28], [1.83, 18.81, 45.29], [4.17, 4.24, 43.59], [2.44, 2.17, 42.62], [4.17, 18.81, 41.63], [1.83, 4.24, 39.92], [0.1, 2.17, 38.96], [1.83, 18.81, 37.97], [4.17, 4.24, 36.26], [2.44, 2.17, 35.29], [4.23, 0.14, 34.33], [2.08, 4.36, 32.59], [0.21, 2.51, 31.62], [1.87, 0.35, 30.57]], "largest_force_eV_per_A": 0.042}, "notes_on_the_results": {"warnings": ["The crystals have begun to react or mix, and the values include that. These atoms have lost at least half of their shortest bonds to their own crystal, and are bonded to the other: 1 Ca of Ca₄Sb₂O (from O to Te)."]}, "run_times": ["structure search with the learned potential PET-MAD and D3 (138 atoms): 204 s on 16 vCPUs (AMD EPYC).", "r²SCAN+rVV10 potentials and edges of a bulk crystal in our DFT code, 2 runs (3 to 7 atoms): 4 to 9 s each on 16 vCPUs (AMD EPYC).", "HSE06 band edges of a bulk crystal in our DFT code, 2 runs (3 to 7 atoms): 7 to 9 s each on 16 vCPUs (AMD EPYC).", "r²SCAN+rVV10 relaxation of a slab in our DFT code, 4 runs (54 to 138 atoms): 61 to 3,957 s each on 16 vCPUs (Intel Xeon).", "r²SCAN+rVV10 single point of a slab in our DFT code, 3 runs (54 to 138 atoms): 69 to 694 s each on 16 vCPUs (AMD EPYC, Intel Xeon)."]}